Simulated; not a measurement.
{"material": "F-43m CdS(100) on P4/nmm SnO(001)", "family": "junctions of semiconductors and insulators", "design": {"substrate": "SnO", "film": "CdS F-43m", "fit": 1}, "method": "One abrupt interface between two stoichiometric slabs in vacuum, at 0 K, with the film strained to the substrate. Indices are on the axes of each space group's standard setting. Each crystal was relaxed beforehand in r²SCAN+rVV10 in VASP. The learned potential PET-MAD ranked its faces and endings, and with D3 chose the arrangement, and but for magnetic metals and some other magnets set the film's thinning and inner displacements and each slab's far face, which DFT holds as they are. r²SCAN+rVV10 in our DFT code (PAW, 480 eV, dipole correction) relaxed up to 6 Å on each side of the interface, and the same atoms of each slab alone, for up to three pairs of endings. The values are those of the pair with the highest work of separation less the cost of its two cuts, which is the potential's less what the bare slabs gain in DFT. Band edges are those of the unstrained bulk crystals in HSE06, plus any spin–orbit shift from r²SCAN in VASP, lined up by the atoms' potentials in each slab's middle, and followed to the interface along any field there.", "check_against_measurements": {"summary": "The valence offsets were compared with published measurements on 103 pairs, whatever face was measured, and the conduction offsets on 40, many of them derived from measured gaps. They were 0.91 and 0.93 eV off (root mean square). Half of the valence offsets were within 0.38 eV, but 19 missed by over 1 eV, and the worst by 3.9 eV. Sorted afterwards, those with a face that is said to be made neutral by a partly filled plane, or with a warning of a field, did no better than predicting no change, and those with a gap of over 6 eV were about 1.2 eV off. The work and the dipole are unchecked. About a fifth of the library was added after this comparison: most of its magnets, ordered alloys and semimetals, every crystal of over 24 atoms, and those with Pr, Nd or a noble gas.", "properties": {"valence offset": {"bar": "missed, with a mean error in a change of 0.92 eV, against a bar of 0.35 and 1.76 for predicting no change", "least_change_taken_as_resolved": "0.95 eV"}, "conduction offset": {"bar": "missed, with a mean error in a change of 0.70 eV, against a bar of 0.35 and 1.42 for predicting no change", "least_change_taken_as_resolved": "0.95 eV"}}}, "known_limit": "Our DFT code often warns that a k-mesh, which is shifted off Γ, lacks the crystal's symmetry. For 107 bulk crystals with that warning, the HSE06 gaps were within 0.1 eV of VASP's. Its effect on the slabs is untested.", "warnings": ["Nothing tests how far the two crystals would react in time, or whether this interface could be grown. Other faces, endings or oxygen contents can give very different values."], "caution": "Some of these results are doubtful; see the notes after them.", "substrate": {"formula": "SnO", "space_group": "P4/nmm", "lattice_lengths_A": [3.797, 3.797, 4.771], "face": "(001)", "cells_in_the_ending": 1, "outer_planes_before_relaxing": "Sn, O₂ at 1.2 Å, Sn at 2.3 Å", "on_the_relaxed_bare_face": "each element's outermost atom lies at a depth of 0.0 Å for Sn and 1.2 Å for O", "hse06_gap_eV": 0.24, "r2scan_rvv10_gap_without_spin_orbit_coupling_eV": -0.01, "spin_orbit_coupling_included": true, "bare_ionisation_energy_eV": 4.36, "bare_electron_affinity_eV": 4.12}, "film": {"formula": "CdS", "space_group": "F-43m", "lattice_lengths_A": [5.862, 5.862, 5.862], "face": "(100)", "cells_in_the_ending": 2, "outer_planes_before_relaxing": "Cd, S₂ at 1.5 Å, Cd₂ at 2.9 Å", "on_the_relaxed_bare_face": "each element's outermost atom lies at a depth of 0.0 Å for Cd and 0.2 Å for S", "note": "The lattice lengths are the unstrained crystal's, and the bare levels the strained film's.", "hse06_gap_eV": 2.11, "r2scan_rvv10_gap_without_spin_orbit_coupling_eV": 1.5, "spin_orbit_coupling_included": true, "bare_ionisation_energy_eV": 6.28, "bare_electron_affinity_eV": 4.17}, "fit": "4 cells of CdS(100) on 5 of SnO(001), with [01-1] along [120], in 72.1 Å² and 164 atoms; the film is strained by +2.4% and +2.4% in the plane and −4.0% along its normal", "values": {"valence_offset_eV": -1.16, "conduction_offset_eV": 0.71, "work_of_separation_J_per_m2": 0.27, "shortest_distance_across_A": 3.19, "interface_dipole_eV": 0.76, "alignment": "straddling (type I), with the lower conduction edge in SnO and the higher valence edge in SnO"}, "standard_errors": {}, "definitions": {"valence_offset_eV": "The film's valence edge less the substrate's.", "conduction_offset_eV": "The film's conduction edge less the substrate's.", "work_of_separation_J_per_m2": "The energy to part the interface into two relaxed slabs, with the film still strained.", "shortest_distance_across_A": "The shortest distance between an atom of the substrate and one of the film.", "interface_dipole_eV": "How far joining raises the film's levels against the substrate's, from where a common vacuum level puts them."}, "search": ["the learned potential PET-MAD, with D3's dispersion, relaxed 32 placings of 2 pairs of endings, and has a work of separation of 0.29 J/m² for this one", "SnO ends, before relaxing and in one cell of its face, in Sn, O₂ at 1.2 Å, Sn at 2.3 Å", "CdS(100) is made neutral by a partly filled outer plane, and ends, before relaxing and in 2 cells of its face, in Cd, S₂ at 1.5 Å, Cd₂ at 2.9 Å"], "other_endings": ["in the same DFT with CdS ending in S, Cd₂ at 1.5 Å, S₂ at 2.9 Å, which ranks 0.14 J/m² behind: valence offset −1.36 eV, conduction offset +0.51 eV, dipole +2.10 eV and work of separation 0.43 J/m², with a bare ionisation energy of 7.82 eV for CdS and S–Sn nearest across (its joined cell's furthest atom, of Cd, moved 0.96 Å; less sure, for the start of a reaction or of mixing)"], "bonding": "shortest distance across 3.19 Å (Cd–Sn, the film's atom first); contacts within 1.17 times their covalent radii and 0.7 Å of both atoms' shortest: Cd–Sn 1.4 per nm² at 3.19 Å", "structure": {"cell_A": [[3.797, 7.594, 0.0], [-7.594, 3.797, 0.0], [0.0, 0.0, 60.48]], "symbols": "Sn O O Sn Sn O O Sn Sn O O Sn Sn O O Sn Sn O O Sn Sn O O Sn Sn O O Sn Sn O O Sn Sn O O Sn Sn O O Sn Sn O O Sn Sn O O Sn Sn O O Sn Sn O O Sn Sn O O Sn Sn O O Sn Sn O O Sn Sn O O Sn Sn O O Sn Sn O O Sn Sn O O Sn Sn O O Sn Sn O O Sn Sn O O Sn Sn O O Sn Cd S S Cd Cd S S Cd Cd S S Cd Cd S S Cd Cd S S Cd Cd S S Cd Cd S S Cd Cd S S Cd Cd S S Cd Cd S S Cd Cd S S Cd Cd S S Cd Cd S S Cd Cd S S Cd Cd S S Cd Cd S S Cd", "substrate_atoms": 100, "positions_from_the_learned_potential_A": [[-3.8, 5.7, 7.78], [-3.8, 3.8, 8.95], [-1.9, 5.7, 8.95], [-1.9, 3.8, 10.1], [-3.8, 5.7, 12.69], [-3.8, 3.8, 13.84], [-1.9, 5.7, 13.84], [-1.9, 3.8, 14.99], [-3.8, 5.7, 17.46], [-3.8, 3.8, 18.61], [-1.9, 5.7, 18.61], [-1.9, 3.8, 19.76], [-3.8, 5.7, 22.23], [-3.8, 3.8, 23.38], [-1.9, 5.7, 23.38], [-1.9, 3.8, 24.54], [-3.8, 5.7, 27.22], [-3.73, 3.78, 28.33], [-1.91, 5.77, 28.31], [-1.85, 3.86, 29.53], [-3.8, 9.5, 7.78], [-3.8, 7.6, 8.95], [-1.9, 9.5, 8.95], [-1.9, 7.6, 10.1], [-3.8, 9.49, 12.69], [-3.8, 7.59, 13.84], [-1.9, 9.49, 13.84], [-1.9, 7.59, 14.99], [-3.8, 9.49, 17.46], [-3.8, 7.59, 18.61], [-1.9, 9.49, 18.61], [-1.9, 7.59, 19.76], [-3.8, 9.49, 22.23], [-3.8, 7.59, 23.38], [-1.9, 9.49, 23.38], [-1.9, 7.59, 24.54], [-3.81, 9.48, 27.18], [-3.89, 7.61, 28.35], [-1.88, 9.47, 28.25], [-1.92, 7.61, 29.55], [-0.0, 1.9, 7.78], [-0.01, 0.0, 8.95], [-5.7, 5.7, 8.95], [-5.7, 3.8, 10.1], [-0.0, 1.9, 12.69], [0.0, 0.0, 13.84], [-5.7, 5.7, 13.84], [-5.7, 3.8, 14.99], [-0.0, 1.9, 17.46], [0.0, 0.0, 18.61], [-5.7, 5.7, 18.61], [-5.7, 3.8, 19.76], [-0.0, 1.9, 22.23], [0.0, 0.0, 23.38], [-5.7, 5.7, 23.38], [-5.7, 3.8, 24.54], [-0.0, 1.85, 27.26], [-3.78, 11.32, 28.44], [-5.72, 5.65, 28.44], [-5.65, 3.7, 29.49], [-0.0, 5.7, 7.78], [-0.01, 3.8, 8.95], [1.89, 5.7, 8.95], [1.89, 3.8, 10.1], [-0.0, 5.7, 12.69], [-0.0, 3.8, 13.84], [1.9, 5.7, 13.84], [1.9, 3.8, 14.99], [-0.0, 5.7, 17.46], [-0.0, 3.8, 18.61], [1.9, 5.7, 18.61], [1.9, 3.8, 19.76], [-0.0, 5.7, 22.23], [-0.0, 3.8, 23.38], [1.9, 5.7, 23.38], [1.9, 3.8, 24.54], [-0.01, 5.75, 27.17], [-0.0, 3.81, 28.25], [1.87, 5.72, 28.3], [1.84, 3.82, 29.47], [-3.8, 1.9, 7.78], [-0.01, 7.6, 8.95], [-1.9, 1.9, 8.95], [1.89, 7.6, 10.1], [-0.0, 9.49, 12.69], [-0.0, 7.59, 13.84], [-1.9, 1.9, 13.84], [1.9, 7.59, 14.99], [-0.0, 9.49, 17.46], [-0.0, 7.59, 18.61], [-1.9, 1.9, 18.61], [1.9, 7.59, 19.76], [-0.0, 9.49, 22.23], [-0.0, 7.59, 23.38], [-1.9, 1.9, 23.38], [1.9, 7.59, 24.54], [0.06, 9.46, 27.23], [0.04, 7.61, 28.42], [-1.84, 1.85, 28.49], [1.91, 7.54, 29.51], [-2.45, 7.65, 52.7], [-1.41, 9.74, 52.53], [-3.49, 5.57, 52.54], [-3.41, 10.49, 51.1], [-5.3, 6.69, 51.1], [-6.26, 4.8, 49.67], [-2.44, 2.89, 49.67], [-0.55, 1.94, 48.28], [-4.35, 3.84, 48.28], [-1.5, 9.54, 46.87], [-3.4, 5.74, 46.87], [-1.5, 4.79, 45.46], [-5.3, 6.69, 45.46], [-6.25, 4.79, 44.06], [-2.45, 2.89, 44.06], [-2.45, 7.64, 42.65], [-4.35, 3.84, 42.65], [-1.5, 9.54, 41.24], [-3.4, 5.74, 41.24], [-3.4, 10.49, 39.84], [-5.3, 6.69, 39.84], [-6.25, 4.79, 38.43], [-2.45, 2.89, 38.43], [-2.45, 7.64, 37.02], [-4.35, 3.84, 37.02], [-1.52, 9.56, 35.63], [-3.37, 5.71, 35.6], [-1.47, 4.67, 34.17], [-5.22, 6.83, 34.2], [-6.48, 5.03, 32.87], [-2.43, 2.7, 32.8], [-4.49, 3.81, 32.57], [-0.55, 1.96, 52.7], [0.49, 4.04, 52.53], [2.2, 7.47, 52.54], [-1.51, 4.8, 51.1], [0.4, 8.59, 51.1], [-0.56, 6.7, 49.67], [-4.34, 8.59, 49.67], [-2.45, 7.64, 48.28], [1.35, 5.74, 48.28], [0.4, 3.84, 46.87], [2.29, 7.64, 46.87], [-3.4, 10.49, 45.46], [0.4, 8.59, 45.46], [-0.55, 6.69, 44.06], [-4.35, 8.59, 44.06], [-0.55, 1.94, 42.65], [1.35, 5.74, 42.65], [0.4, 3.84, 41.24], [2.29, 7.64, 41.24], [-1.5, 4.79, 39.84], [0.4, 8.59, 39.84], [-0.55, 6.69, 38.43], [-4.35, 8.59, 38.43], [-0.55, 1.94, 37.02], [1.35, 5.74, 37.02], [0.42, 3.84, 35.65], [2.24, 7.65, 35.66], [-3.44, 10.58, 34.25], [0.29, 8.45, 34.21], [-0.66, 6.6, 32.74], [-4.05, 8.6, 32.78], [1.52, 5.88, 32.04]], "relaxed_positions_A": [[-3.8, 5.7, 7.78], [-3.8, 3.8, 8.95], [-1.9, 5.7, 8.95], [-1.9, 3.8, 10.1], [-3.8, 5.7, 12.69], [-3.8, 3.8, 13.84], [-1.9, 5.7, 13.84], [-1.9, 3.8, 14.99], [-3.8, 5.7, 17.46], [-3.8, 3.8, 18.61], [-1.9, 5.7, 18.61], [-1.9, 3.8, 19.76], [-3.8, 5.7, 22.23], [-3.8, 3.8, 23.38], [-1.9, 5.7, 23.38], [-1.9, 3.8, 24.54], [-3.8, 5.71, 27.09], [-3.74, 3.78, 28.21], [-1.9, 5.77, 28.2], [-1.86, 3.86, 29.41], [-3.8, 9.5, 7.78], [-3.8, 7.6, 8.95], [-1.9, 9.5, 8.95], [-1.9, 7.6, 10.1], [-3.8, 9.49, 12.69], [-3.8, 7.59, 13.84], [-1.9, 9.49, 13.84], [-1.9, 7.59, 14.99], [-3.8, 9.49, 17.46], [-3.8, 7.59, 18.61], [-1.9, 9.49, 18.61], [-1.9, 7.59, 19.76], [-3.8, 9.49, 22.23], [-3.8, 7.59, 23.38], [-1.9, 9.49, 23.38], [-1.9, 7.59, 24.54], [-3.81, 9.48, 27.08], [-3.87, 7.61, 28.24], [-1.87, 9.48, 28.16], [-1.92, 7.62, 29.43], [-0.0, 1.9, 7.78], [-0.01, 0.0, 8.95], [-5.7, 5.7, 8.95], [-5.7, 3.8, 10.1], [0.0, 1.9, 12.69], [0.0, 0.0, 13.84], [-5.7, 5.7, 13.84], [-5.7, 3.8, 14.99], [0.0, 1.9, 17.46], [0.0, 0.0, 18.61], [-5.7, 5.7, 18.61], [-5.7, 3.8, 19.76], [0.0, 1.9, 22.23], [0.0, 0.0, 23.38], [-5.7, 5.7, 23.38], [-5.7, 3.8, 24.54], [0.0, 1.85, 27.14], [-3.78, 11.33, 28.33], [-5.71, 5.65, 28.31], [-5.63, 3.72, 29.37], [-0.0, 5.7, 7.78], [-0.01, 3.8, 8.95], [1.89, 5.7, 8.95], [1.89, 3.8, 10.1], [0.0, 5.7, 12.69], [0.0, 3.8, 13.84], [1.9, 5.7, 13.84], [1.9, 3.8, 14.99], [0.0, 5.7, 17.46], [0.0, 3.8, 18.61], [1.9, 5.7, 18.61], [1.9, 3.8, 19.76], [0.0, 5.7, 22.23], [0.0, 3.8, 23.38], [1.9, 5.7, 23.38], [1.9, 3.8, 24.54], [-0.01, 5.75, 27.06], [-0.0, 3.81, 28.16], [1.88, 5.72, 28.21], [1.85, 3.82, 29.37], [-3.8, 1.9, 7.78], [-0.01, 7.6, 8.95], [-1.9, 1.9, 8.95], [1.89, 7.6, 10.1], [0.0, 9.49, 12.69], [0.0, 7.59, 13.84], [-1.9, 1.9, 13.84], [1.9, 7.59, 14.99], [0.0, 9.49, 17.46], [0.0, 7.59, 18.61], [-1.9, 1.9, 18.61], [1.9, 7.59, 19.76], [0.0, 9.49, 22.23], [0.0, 7.59, 23.38], [-1.9, 1.9, 23.38], [1.9, 7.59, 24.54], [0.06, 9.46, 27.11], [0.04, 7.61, 28.31], [-1.84, 1.85, 28.37], [1.91, 7.54, 29.43], [-2.46, 7.65, 52.68], [-1.42, 9.74, 52.51], [-3.51, 5.57, 52.52], [-3.42, 10.49, 51.08], [-5.31, 6.69, 51.09], [-6.27, 4.8, 49.65], [-2.45, 2.89, 49.65], [-0.57, 1.94, 48.26], [-4.37, 3.84, 48.26], [-1.52, 9.54, 46.85], [-3.42, 5.74, 46.85], [-1.52, 4.79, 45.45], [-5.31, 6.69, 45.45], [-6.26, 4.79, 44.04], [-2.47, 2.89, 44.04], [-2.47, 7.64, 42.63], [-4.37, 3.84, 42.63], [-1.52, 9.54, 41.23], [-3.42, 5.74, 41.23], [-3.42, 10.49, 39.82], [-5.31, 6.69, 39.82], [-6.26, 4.79, 38.41], [-2.47, 2.89, 38.41], [-2.47, 7.64, 37.01], [-4.37, 3.84, 37.01], [-1.53, 9.55, 35.6], [-3.38, 5.71, 35.57], [-1.5, 4.68, 34.14], [-5.24, 6.82, 34.19], [-6.52, 5.04, 32.84], [-2.44, 2.71, 32.74], [-4.52, 3.81, 32.49], [-0.56, 1.96, 52.68], [0.48, 4.04, 52.51], [2.19, 7.47, 52.52], [-1.52, 4.8, 51.08], [0.38, 8.59, 51.09], [-0.58, 6.7, 49.65], [-4.35, 8.59, 49.65], [-2.47, 7.64, 48.26], [1.33, 5.74, 48.26], [0.38, 3.84, 46.85], [2.28, 7.64, 46.85], [-3.42, 10.49, 45.45], [0.38, 8.59, 45.45], [-0.57, 6.69, 44.04], [-4.37, 8.59, 44.04], [-0.57, 1.94, 42.63], [1.33, 5.74, 42.63], [0.38, 3.84, 41.23], [2.28, 7.64, 41.23], [-1.52, 4.79, 39.82], [0.38, 8.59, 39.82], [-0.57, 6.69, 38.41], [-4.37, 8.59, 38.41], [-0.57, 1.94, 37.01], [1.33, 5.74, 37.01], [0.4, 3.85, 35.62], [2.23, 7.65, 35.63], [-3.44, 10.58, 34.24], [0.29, 8.47, 34.18], [-0.68, 6.62, 32.69], [-4.04, 8.59, 32.76], [1.51, 5.85, 32.1]], "largest_force_eV_per_A": 0.043}, "notes_on_the_results": {"warnings": ["r²SCAN all but closes SnO's gap, so its edges are less sure.", "CdS's bare levels, and so the dipole, are those of its partly filled plane, and may be far from a real surface's. So may the line-up, where the crystals hardly bond.", "Alone, the slab of CdS has rearranged, moving an atom of Cd by 1.2 Å, much as in the joined cell. Its bare levels are that slab's, and the work is measured against it."]}, "run_times": ["structure search with the learned potential PET-MAD and D3 (164 atoms): 266 s on 16 vCPUs (Intel Xeon).", "r²SCAN+rVV10 potentials and edges of a bulk crystal in our DFT code, 2 runs (2 to 4 atoms): 7 to 13 s each on 16 vCPUs (Intel Xeon).", "HSE06 band edges of a bulk crystal in our DFT code, 2 runs (2 to 4 atoms): 7 to 8 s each on 16 vCPUs (AMD EPYC, Intel Xeon).", "r²SCAN+rVV10 relaxation of a slab in our DFT code, 5 runs (64 to 164 atoms): 42 to 782 s each on 16 vCPUs (AMD EPYC, Intel Xeon).", "r²SCAN+rVV10 single point of a slab in our DFT code, 2 runs (164 atoms): 216 to 313 s each on 60 vCPUs (Intel Xeon).", "r²SCAN+rVV10 single point of a slab in our DFT code, 3 runs (64 to 100 atoms): 80 to 164 s each on 16 vCPUs (Intel Xeon)."]}